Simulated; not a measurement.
{"property": "cleavage with guests", "host": "GaN", "host_structure": "wurtzite", "plane": "(1 0 -1 0)", "guest": "Bi on N sites", "coverage": "1.51 per nm², which is 1 in 4 of the plane's own cells", "series": ["The cleavage of wurtzite GaN on (1 0 -1 0), with guests on N sites, 1 in 4 cells", "The cleavage of wurtzite GaN on (1 0 -1 0), with Bi on N sites"], "definition": "The guests lie in an ordered sheet at the cut. The work of separation is the energy to part the crystal at a cut, per unit area, and so is the sum of the two new faces' energies. The rigid one moves the two sides apart with no atom relaxed, and the traction is its slope with the opening. The relaxed work's change for each guest is the guest's energy on the new face less that in the crystal, which is the segregation energy in Rice and Wang's theory of embrittlement. A negative one weakens the crystal. The number of guests is fixed, as in a fast fracture, and every cell is neutral. The relaxed work takes them from their lowest form in the crystal to their lowest on a face, and the rigid one parts the crystal as it has relaxed around them. The rigid values are those of one cut. The cut one layer further along, or one that leaves the guests on the other half, can be weaker. Other defects of the same atoms in the crystal, such as an interstitial guest beside a vacancy, weren't searched, and may be lower. The z axis is the plane's normal, so a slab's upper face is (1 0 -1 0).", "method": "r²SCAN in VASP 6.6.1 (a patched build), on 64 sites that are 11.0 Å thick, in a cell of 8.22 × 8.22 Å at 78°, with about 12.5 Å of vacuum once they're apart. The learned potential PET-MAD ranked the plane's cuts, of which r²SCAN's lowest was taken, and searched the clean faces for a reconstruction in this cell. It then relaxed the guest from the faces' outermost N sites, and from each sort of N site in the crystal, in 54 relaxations. r²SCAN relaxed the lowest forms, and every value and structure here is DFT's. In the crystal the plane's lattice and the cell's lean were held, and its height relaxed on the coarser mesh, so the traction at no opening isn't quite zero. The guest was given no moment of its own in its relaxations. Proposed forms in which a layer peels off were left out, since in a metastable crystal they begin another phase. So were clean faces on which the search's heat or hard shakes had put an atom on another element's site, or sunk one metal below another, which takes diffusion. The slab's middle, with 16 of its atoms, was held as in the crystal. The rest was relaxed on 8 k-points, and the energy is on 15 k-points, with Gaussian smearing of 0.1 eV and, where its faces differ, a dipole correction. A relaxation had that only if the slab has a gap and its two vacuum levels differ by over 1 eV. The closed cell has the same points in the plane, and its cut was opened by lengthening its third vector, with fewer points along that as it opens. All values are from plane waves to 600 eV and the PAW datasets Ga_h, N_GW_new and Bi_d_GW. Stresses were corrected for the basis's Pulay stress. Moments, parallel on each face, were tried on the atoms that lose bonds, in the rigid cut and in any low slab with a gap under 0.6 eV. A magnetic state is given if it's over 4 meV lower, so where moments are just setting in, a traction can be too high by a few per cent of the peak. PBEsol and r²SCAN+rVV10 repeated the key energies, and the traction at r²SCAN's peak, as single points on its structures, strained to their own lattices, but for r²SCAN+rVV10, which is on r²SCAN's. HSE06 repeated the relaxed work on the unstrained structures and 4 k-points, with r²SCAN's change to the finer mesh added. The other functionals had the starting moments of r²SCAN's magnetic states, and tried no others. Bader's charges are from critic2. Neighbours are listed out to 2.38 Å, or to 1.22 times the nearest one's distance if that is more, and gaps are those on the k-mesh. There is no spin–orbit coupling, zero-point motion or temperature.", "known_errors": "Values of this sort haven't been checked against measurements. In a few tests, a finer k-mesh, a thicker slab or single points in a second code, our DFT code, moved a guest's change in the relaxed work by about 0.01 eV, or under 1% of its cell's work. A harder search of 9 random cases moved none by over 0.01 eV. Those forms are included, but a face, or a guest on a site, may have a lower one too. The changes in the rigid work and the traction depend far more on the guest's form, and on how it lies to the cut: with N in AlN, two equally low forms give the first as 0.0 and −1.0 eV. ", "change_in_the_relaxed_work_eV_per_guest": {"r2SCAN": -6.52, "PBEsol": -5.97, "r2SCAN+rVV10": -6.43, "HSE06": -6.45}, "agreement_on_that_change": "The methods agree on the sign. They span 0.55 eV, or 9% of their mean size.", "change_in_the_relaxed_work_percent": {"r2SCAN": -42.5, "PBEsol": -40.8, "r2SCAN+rVV10": -37.7, "HSE06": -43.6}, "change_in_the_rigid_work_eV_per_guest": {"r2SCAN": -3.25, "PBEsol": -3.06, "r2SCAN+rVV10": -3.24}, "change_in_the_peak_traction_percent": {"r2SCAN": -12.3, "PBEsol": -11.9, "r2SCAN+rVV10": -11.8}, "agreement_on_the_traction's_change": "The methods agree on the sign. They span 0.5 percentage points, or 4% of their mean size.", "relaxed_work_of_separation_J_per_m2": {"with_guests": {"r2SCAN": 2.13, "PBEsol": 2.1, "r2SCAN+rVV10": 2.57, "HSE06": 2.02}, "clean": {"r2SCAN": 3.71, "PBEsol": 3.55, "r2SCAN+rVV10": 4.13, "HSE06": 3.58}}, "peak_traction_GPa": {"with_guests": {"r2SCAN": 32.8, "PBEsol": 31.8, "r2SCAN+rVV10": 34.0}, "clean": {"r2SCAN": 37.4, "PBEsol": 36.0, "r2SCAN+rVV10": 38.6}}, "cut": {"bonds_broken_in_the_cell": "8 Ga–N of 1.95 Å", "outermost_atoms": "4 Ga + 4 N on both faces", "gap_between_its_atomic_planes_ang": 1.84}, "perfect_crystal_r2SCAN": {"space_group": "P6_3mc (186)", "conventional_cell_to_which_the_indices_refer": {"a_ang": 3.187, "c_ang": 5.192, "gamma": 120.0}, "gap_eV": 2.31, "atoms": [{"element": "Ga", "neighbours_ang": "4 N at 1.950", "bader_charge_e": 1.63}, {"element": "N", "neighbours_ang": "4 Ga at 1.950", "bader_charge_e": -1.63}]}, "guest_in_the_crystal_r2SCAN": {"distance_from_the_cut's_middle_ang": 0.92, "neighbours_ang": "4 Ga at 2.422", "bader_charge_e": -0.72, "expansion_along_the_normal_on_the_coarser_mesh_ang": 0.23, "that_on_the_finer_mesh_estimated_from_its_remaining_stress_ang": 0.25, "gap_eV": 1.12, "starts_on_the_coarser_mesh": [{"start": "one of the search's", "ended": "as the one given"}, {"start": "a shake of the best", "energy_eV": 0.0}], "structure": {"cell_ang": [[6.375, -5.192, 0.0], [6.375, 5.192, 0.0], [0.0, 0.0, 11.266]], "atoms_ang": ["Ga 0.000 -0.163 1.376", "N 0.000 -2.082 1.025", "Ga 1.642 -2.631 1.915", "N 1.630 -4.561 1.906", "Ga 1.631 -0.009 3.844", "N 1.603 -1.966 3.764", "Ga 3.196 -2.607 4.692", "N 3.139 -4.556 4.697", "Ga 3.247 -0.016 6.503", "N 3.200 -1.967 6.539", "Ga 4.775 -2.594 7.520", "N 4.701 -4.563 7.414", "Ga 4.812 0.124 9.345", "N 4.729 -1.817 9.328", "Ga 6.375 -2.088 10.341", "Ga 3.173 -0.018 0.943", "N 3.201 -1.980 0.927", "Ga 4.799 -2.592 1.895", "N 4.725 -4.564 2.023", "Ga 4.791 -0.015 3.740", "N 4.786 -1.971 3.758", "Ga 6.375 -2.610 4.705", "N 6.375 -4.570 4.731", "Ga 6.375 -0.024 6.531", "N 6.375 -1.986 6.566", "Ga 7.975 -2.594 7.520", "N 8.049 -4.563 7.414", "Ga 7.938 0.124 9.345", "N 8.021 -1.817 9.328", "Ga 9.504 -2.620 10.330", "N 9.644 -4.558 10.349", "Ga 6.375 0.119 0.998", "N 6.375 -1.818 1.018", "Ga 7.951 -2.592 1.895", "N 8.024 -4.564 2.023", "Ga 7.959 -0.015 3.740", "N 7.964 -1.971 3.758", "Ga 9.554 -2.607 4.692", "N 9.611 -4.556 4.697", "Ga 9.502 -0.016 6.503", "N 9.550 -1.967 6.539", "Ga 11.150 -2.620 7.446", "N 11.181 -4.556 7.465", "Ga 10.822 -0.166 9.174", "N 11.089 -2.082 9.321", "Ga 12.750 -2.522 10.329", "N 12.750 -4.515 10.355", "Ga 9.577 -0.018 0.943", "N 9.549 -1.980 0.927", "Ga 11.108 -2.631 1.915", "N 11.119 -4.561 1.906", "Ga 11.119 -0.009 3.844", "N 11.147 -1.966 3.764", "Ga 12.750 -2.603 4.686", "N 12.750 -4.566 4.683", "Ga 12.750 0.000 6.589", "N 12.750 -1.957 6.546", "Ga 14.349 -2.620 7.446", "N 14.318 -4.556 7.465", "Ga 14.677 -0.166 9.174", "N 14.410 -2.082 9.321", "Ga 15.995 -2.620 10.330", "N 15.855 -4.558 10.349", "Bi 6.375 -4.511 10.370"]}}, "guest_on_a_face_r2SCAN": {"face": "upper", "height_over_the_host's_outermost_atom_ang": 1.4, "neighbours_ang": "1 Ga at 2.581, 2 Ga at 2.753", "bader_charge_e": -0.28, "slab_gap_eV": 0.76, "ionisation_energy_of_the_highest_filled_level_which_may_be_a_surface_state_eV": {"upper_face": 4.6, "lower_face": 4.62}, "starts_on_the_coarser_mesh": [{"start": "one of the search's", "ended": "as the one given"}, {"start": "a shake of the best", "energy_eV": 0.0}], "structure": {"cell_ang": [[6.375, -5.192, 0.0], [6.375, 5.192, 0.0], [0.0, 0.0, 21.7]], "atoms_ang": ["Ga 0.000 -0.176 6.523", "N 0.000 -1.972 6.282", "Ga 1.594 -2.592 7.079", "N 1.595 -4.543 7.155", "Ga 1.595 -0.029 9.055", "N 1.594 -1.973 9.020", "Ga 3.187 -2.597 9.930", "N 3.187 -4.552 9.930", "Ga 3.187 -0.001 11.771", "N 3.187 -1.956 11.771", "Ga 4.795 -2.613 12.663", "N 4.797 -4.564 12.718", "Ga 4.802 0.030 14.575", "N 4.796 -1.925 14.529", "Ga 6.375 -2.568 15.428", "Ga 3.188 -0.175 6.525", "N 3.187 -1.971 6.282", "Ga 4.781 -2.591 7.078", "N 4.782 -4.543 7.153", "Ga 4.784 -0.030 9.059", "N 4.781 -1.974 9.020", "Ga 6.375 -2.597 9.930", "N 6.375 -4.552 9.930", "Ga 6.375 -0.001 11.771", "N 6.375 -1.956 11.771", "Ga 7.955 -2.613 12.663", "N 7.953 -4.564 12.718", "Ga 7.948 0.030 14.575", "N 7.953 -1.925 14.529", "Ga 9.550 -2.742 15.164", "N 9.623 -4.534 15.392", "Ga 6.375 -0.174 6.526", "N 6.375 -1.970 6.281", "Ga 7.968 -2.591 7.078", "N 7.968 -4.543 7.153", "Ga 7.966 -0.030 9.059", "N 7.969 -1.974 9.020", "Ga 9.562 -2.597 9.930", "N 9.562 -4.552 9.930", "Ga 9.562 -0.001 11.771", "N 9.562 -1.956 11.771", "Ga 11.155 -2.616 12.636", "N 11.159 -4.558 12.652", "Ga 11.110 0.012 14.657", "N 11.151 -1.939 14.519", "Ga 12.750 -2.746 15.181", "N 12.750 -4.550 15.403", "Ga 9.562 -0.175 6.525", "N 9.562 -1.971 6.282", "Ga 11.156 -2.592 7.079", "N 11.155 -4.543 7.155", "Ga 11.155 -0.029 9.055", "N 11.156 -1.973 9.020", "Ga 12.750 -2.597 9.930", "N 12.750 -4.552 9.930", "Ga 12.750 -0.001 11.771", "N 12.750 -1.956 11.771", "Ga 14.345 -2.616 12.636", "N 14.341 -4.558 12.652", "Ga 14.389 0.012 14.657", "N 14.348 -1.939 14.519", "Ga 15.949 -2.742 15.164", "N 15.876 -4.534 15.392", "Bi 6.375 -4.739 16.824"]}}, "clean_slab_r2SCAN": {"slab_gap_eV": 1.92, "ionisation_energy_of_the_highest_filled_level_which_may_be_a_surface_state_eV": 5.81, "largest_move_from_the_crystal's_sites_ang": 0.32}, "rigid_opening_with_guests_r2SCAN": {"columns": ["opening_ang", "energy_J_per_m2", "traction_GPa", "gap_eV"], "rows": ["0 | 0.0 | -0.6 | 1.12", "0.25 | 0.442 | 29.4 | 0.8", "0.45 | 1.068 | 32.8 | 0.54", "0.65 | 1.707 | 30.3 | 0.32", "0.9 | 2.391 | 24.1 | 0.1", "1.4 | 3.252 | 11.8 | 0.0", "2.2 | 3.77 | 3.31 | 0.0", "apart | 3.991 | – | 0.0"]}, "rigid_opening_clean_r2SCAN": {"columns": ["opening_ang", "energy_J_per_m2", "traction_GPa", "gap_eV"], "rows": ["0 | 0.0 | 0.19 | 2.31", "0.25 | 0.491 | 32.5 | 2.12", "0.45 | 1.204 | 37.4 | 1.92", "0.65 | 1.931 | 35.0 | 1.71", "0.9 | 2.73 | 28.5 | 1.45", "1.4 | 3.792 | 15.0 | 1.02", "2.2 | 4.479 | 4.8 | 0.72", "apart | 4.778 | – | 0.74"]}, "run_times": ["r²SCAN relaxation of the crystal, in VASP (4 atoms): 266 s on 16 vCPUs (AMD EPYC).", "a search of cuts and their faces on the learned potential PET-MAD (16 atoms): 116 s on 16 vCPUs (AMD EPYC).", "r²SCAN relaxation of a slab, in VASP (16 atoms): 957 s on 16 vCPUs (AMD EPYC).", "r²SCAN relaxation of a slab, from a shake, in VASP (16 atoms): 682 s on 16 vCPUs (AMD EPYC).", "a search of faces in a wider cell on the learned potential PET-MAD (64 atoms): 796 s on 16 vCPUs (AMD EPYC).", "r²SCAN relaxation of a slab, in VASP, 3 runs (64 atoms): 1,325 to 4,525 s each on 32 vCPUs (AMD EPYC).", "r²SCAN relaxation of a slab, from a shake, in VASP, 2 runs (64 atoms): 5,684 to 6,450 s each on 32 vCPUs (AMD EPYC).", "a search of a guest's sites on the learned potential PET-MAD (64 atoms): 269 s on 16 vCPUs (Intel Xeon).", "r²SCAN single point of the closed cell, in VASP, 5 runs (64 atoms): 371 to 2,315 s each on 32 vCPUs (AMD EPYC, Intel Xeon).", "r²SCAN single point of a slab, in VASP, 6 runs (64 atoms): 1,349 to 5,167 s each on 32 vCPUs (AMD EPYC, Intel Xeon).", "r²SCAN single point of a partly opened cut, in VASP, 12 runs (64 atoms): 931 to 3,247 s each on 32 vCPUs (AMD EPYC, Intel Xeon).", "PBEsol relaxation of the crystal, in VASP (4 atoms): 34 s on 16 vCPUs (AMD EPYC).", "PBEsol single point of the closed cell, in VASP, 2 runs (64 atoms): 658 to 739 s each on 32 vCPUs (AMD EPYC).", "PBEsol single point of a slab, in VASP, 4 runs (64 atoms): 1,044 to 1,414 s each on 32 vCPUs (AMD EPYC, Intel Xeon).", "PBEsol single point of a partly opened cut, in VASP, 2 runs (64 atoms): 556 to 614 s each on 32 vCPUs (AMD EPYC, Intel Xeon).", "r²SCAN+rVV10 single point of the closed cell, in VASP, 2 runs (64 atoms): 1,183 to 1,847 s each on 32 vCPUs (AMD EPYC).", "r²SCAN+rVV10 single point of a slab, in VASP, 4 runs (64 atoms): 1,398 to 4,138 s each on 32 vCPUs (AMD EPYC).", "r²SCAN+rVV10 single point of a partly opened cut, in VASP, 2 runs (64 atoms): 1,674 to 2,982 s each on 32 vCPUs (AMD EPYC, Intel Xeon).", "HSE06 single point of the closed cell, in VASP, 2 runs (64 atoms): 3,722 to 7,962 s each on 32 vCPUs (AMD EPYC).", "HSE06 single point of a slab, in VASP, 2 runs (64 atoms): 10,544 to 10,898 s each on 32 vCPUs (AMD EPYC, Intel Xeon).", "r²SCAN relaxation of the crystal with its guest, in VASP, 2 runs (64 atoms): 2,172 to 6,212 s each on 32 vCPUs (AMD EPYC).", "r²SCAN relaxation of the crystal with its guest, from a shake, in VASP (64 atoms): 6,249 s on 32 vCPUs (AMD EPYC)."]}